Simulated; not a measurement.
{"reaction": "Ru(PhEt)(chd) + H → Ru(cyclo[C(CHCH3)CHCHCHCHCH])(chd) + H2", "what": "Abstraction in the gas: H takes H from C.", "abbreviations": {"PhEt": "ethylbenzene, C8H10", "chd": "1,3-cyclohexadiene, C6H8"}, "about": "One reaction of two uncharged molecules in the gas. The first is a precursor for atomic layer or chemical vapour deposition, a fragment of one or the product of its earlier exchanges, and the other a co-reactant, etchant, by-product or radical that it may meet. Such reactions run where doses overlap, and are only analogues of those on a surface. The reaction was listed by rule, so the same pair may react faster in another way, and its molecules may never have been made. Each is taken as a monomer, though some, such as BH3 and many of Al's, dimerise. Formulas show which atoms are joined, and no multiple bonds.", "method": {"program": "PySCF 2.15.1, in Gaussian basis sets with density fitting. Elements beyond Kr have scalar-relativistic core potentials, and lighter ones no relativity.", "search": "The learned potential OrbMol-v2 searched each molecule's shapes, conformers and spins. It sought the path from random guesses with the bonds half made, and by drawing the free molecules together, and followed each saddle down on both sides. Isomers of one complex are taken to interconvert freely.", "structures": "The lowest few forms of each molecule and the lowest path's saddles were relaxed in ωB97X-D3(BJ), in def2-TZVP with def2-SVP on C and H. So were that path's intermediates, and the reactants' complex and the deepest one where the potential binds them by over 34 kJ/mol, in one whole spin. That functional also gave the harmonic vibrations (by finite differences), the dipoles, the Mayer bond orders and the Hirshfeld charges, whose free atoms are spherical, spin-restricted Hartree–Fock ones.", "energies": "Single points on those structures in def2-TZVPD, with no counterpoise correction. ωB97M-V is the main method, and each molecule has the spin that is lowest in it. Open shells are unrestricted, and so is a singlet saddle, pair's complex or molecule with a partly filled d shell, where ωB97X-D3(BJ) finds that lower. Those states were tested for stability only in that functional, from which the others start. The d⁰ molecules of Cr, Ru and Os were tested too, unless a doubt says otherwise, but are taken as open shells only where all four functionals prefer that by 8 kJ/mol or more, since exact exchange favours it. Other singlet molecules are restricted and untested. r²SCAN has no exact exchange, and usually puts barriers too low. Spin–orbit coupling is left out, but for the levels of free O, OH and halogen atoms, which are from separate first-order PBE0 runs in our DFT code.", "thermal_terms": "Ideal gases at 1 bar, of rigid rotors with unscaled harmonic vibrations, each in one conformer. The entropy of modes under about 100 cm⁻¹ is damped by Grimme's formula. All the methods share these terms.", "rates": "Transition-state theory from the free reactants over each saddle, with Eckart's tunnelling. That is in series with their meeting, as hard spheres 5 Å across, and with the products' parting, by detailed balance with such a meeting (or for a single product, with its falling apart at kT/h). They're forward rates, in the limit of high pressure, with any complex in a steady state. An error of 10 kJ/mol changes one eightfold at 300 °C. The shared entropies' error can be tenfold too, and isn't in the spread."}, "known_errors": ["Against measurements on small molecules, ωB97M-V missed three of our five marks. Its reaction enthalpies are off by 7 kJ/mol on average (8%) in 27 cases with no transition metal, which passed, and by 20 (24%) in 14 with one, which missed. Its 16 rates of abstraction are off threefold on average, which passed. Its 12 other rates are off twentyfold, and their changes between like cases by 106%, which missed. The worst are its only two of transition metals: Ti(NMe2)4 with NH3 is ten million times too slow, for no known reason, and Fe(CO)4 with H2, which changes spin, 20,000 times too fast. Its 20 activation energies are off by 7 kJ/mol (42%), which missed. In that order CCSD(T), which lacks that Ti case, is off by 6%, 16%, elevenfold, eightfold and 21%. Four more cases have no calculated rate. Nearly all the rates are of silanes and germanes, and none is of Mo, W, Ru, Rh or Ir, nor of an exchange between centres, a silylation, an addition to an oxo or a transfer of O.", "In 47 random cases with a rate, most of them small, a separate search from other random starts gave one over ten times higher in 1 (2%), by 300,000 times, and over ten times lower in 2.", "DFT refines only the potential's lowest saddle for a stage, unless that fails. "], "molecules": {"Ru(PhEt)(chd)": {"spin": "singlet", "reacting_bonds": ["C–H 1.10 Å, order 0.94"], "charges_e": ["Ru +0.32", "C -0.07"], "dipole_D": 2.2, "symmetry_number": 1}, "H": {"spin": "doublet", "dipole_D": 0.0, "symmetry_number": 1}, "Ru(cyclo[C(CHCH3)CHCHCHCHCH])(chd)": {"spin": "doublet", "charges_e": ["Ru +0.33"], "dipole_D": 1.77, "symmetry_number": 1}, "H2": {"spin": "singlet", "reacting_bonds": ["H–H 0.76 Å, order 1.00"], "dipole_D": 0.0, "symmetry_number": 2}}, "reaction_enthalpy_at_298_K_kJ_mol": {"ωB97M-V": -52.8, "PW6B95-D3(BJ)": -66.3, "PBE0-D3(BJ)": -56.4, "r²SCAN-D4": -78.6, "range": "25.8 kJ/mol, 41% of their mean size", "signs": "agree"}, "of_which_zero_point_kJ_mol": -10.7, "reaction_entropy_at_298_K_J_mol_K": 23.5, "ωB97M-V_reaction_free_energy_at_1_bar_kJ_mol": {"100 °C": -61.8, "200 °C": -64.6, "300 °C": -67.6, "400 °C": -70.7}, "paths": [{"whole_spin": "doublet", "tries": 224, "path": "The lowest found. A lower one may exist.", "stages": [{"saddle_between": "the reactants' complex and the products' complex, by descents on the potential, whose saddle is like this one", "imaginary_mode_cm-1": "1394i", "enthalpy_over_the_free_reactants_at_298_K_kJ_mol": {"ωB97M-V": 25.4, "PW6B95-D3(BJ)": 13.8, "PBE0-D3(BJ)": 10.8, "r²SCAN-D4": -6.3, "range": "31.7 kJ/mol, 225% of their mean size", "signs": "differ"}, "of_which_zero_point_kJ_mol": -6.5, "entropy_at_298_K_J_mol_K": -100.8, "parting": ["C–H 1.30 Å, order 0.52"], "forming": ["H–H 0.99 Å, order 0.45"], "charge_on_the_first_reactants_atoms_e": 0.02, "spin_on_them": 0.55, "structure_Å": "Ru 0.00 0.00 0.00; C 4.03 -0.70 -0.47; H 4.23 -1.28 -1.40; H 3.50 -1.36 0.23; H 5.01 -0.44 -0.03; C 3.23 0.54 -0.76; H 3.14 1.16 0.38; H 3.77 1.29 -1.35; C 1.81 0.39 -1.21; C 0.96 1.53 -1.29; H 1.36 2.51 -1.00; C -0.40 1.39 -1.63; H -1.06 2.27 -1.59; C -0.95 0.12 -1.99; H -2.00 0.02 -2.24; C -0.10 -1.01 -1.96; H -0.51 -2.00 -2.17; C 1.26 -0.89 -1.55; H 1.87 -1.79 -1.47; C 0.55 -0.59 1.95; H 1.59 -0.74 2.23; C -0.07 0.70 1.99; H 0.49 1.59 2.30; C -1.40 0.72 1.45; H -1.83 1.71 1.29; C -2.40 -0.35 1.85; H -2.80 -0.14 2.86; H -3.27 -0.31 1.17; C -1.75 -1.74 1.80; H -1.81 -2.25 2.78; H -2.27 -2.39 1.08; C -0.29 -1.61 1.37; H 0.21 -2.56 1.15; H 3.09 1.59 1.27"}], "lowest_complexes_found": [{"what": "the reactants' complex", "enthalpy_over_the_free_reactants_at_298_K_kJ_mol": {"ωB97M-V": -71.4, "PW6B95-D3(BJ)": -68.7, "PBE0-D3(BJ)": -71.7, "r²SCAN-D4": -88.6, "range": "19.9 kJ/mol, 26% of their mean size", "signs": "agree"}, "entropy_at_298_K_J_mol_K": -97.9, "parting": ["C–H 1.10 Å, order 0.94"], "forming": ["H–H 3.04 Å, order 0.00"], "other_bonds_between_the_two": ["Ru–H 1.62 Å, order 0.83"], "charge_on_the_first_reactants_atoms_e": 0.1, "spin_on_them": 0.93}]}], "rates": {"°C": [100, 200, 300, 400], "log10_rate_constant_cm3_per_molecule_and_s": {"ωB97M-V": [-14.6, -13.9, -13.4, -13.0], "PW6B95-D3(BJ)": [-13.1, -12.7, -12.3, -12.1], "PBE0-D3(BJ)": [-12.7, -12.3, -12.1, -11.8], "r²SCAN-D4": [-10.8, -10.8, -10.7, -10.7], "range": [3.8, 3.1, 2.7, 2.3]}, "ωB97M-V_log10_chance_per_collision": [-6.0, -5.3, -4.8, -4.4], "ωB97M-V_limited_at_300_°C_by": "a saddle", "ωB97M-V_tunnelling_factor_at_the_highest_saddle": [3.7, 2.2, 1.7, 1.5]}, "run_times": ["search over shapes, conformers and spins, with the learned potential OrbMol-v2, 2 runs (32 to 33 atoms): 214 to 227 s each on 16 vCPUs (AMD EPYC).", "ωB97X-D3(BJ) relaxations and vibrations, and single points in four functionals, in PySCF, 2 runs (32 to 33 atoms): 4,570 to 9,396 s each on 16 vCPUs (AMD EPYC, Intel Xeon).", "ωB97X-D3(BJ) relaxations and vibrations, and single points in four functionals, in PySCF, 2 runs (1 to 2 atoms): 3 to 8 s each on 4 vCPUs (AMD EPYC).", "search over shapes, conformers and spins, with the learned potential OrbMol-v2 (2 atoms): 12 s on 4 vCPUs (Intel Xeon).", "search for a reaction's path, with the learned potential OrbMol-v2, 2 runs (34 atoms): 1,229 to 2,044 s each on 16 vCPUs (AMD EPYC).", "ωB97X-D3(BJ) saddle search and vibrations, and single points in four functionals, in PySCF (34 atoms): 9,480 s on 16 vCPUs (AMD EPYC).", "ωB97X-D3(BJ) relaxation of a complex, its vibrations, and single points in four functionals, in PySCF (34 atoms): 8,732 s on 16 vCPUs (Intel Xeon)."]}